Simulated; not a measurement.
{"formula": "Ca2Ta2O7", "space_group": "Cmc2_1", "property": "band gap", "method": {"name": "HSE06, without phonons or spin–orbit coupling, but for the values that name the coupling", "program": "dft"}, "notes": ["The change that spin–orbit coupling makes to the gap is from HSE06 made self-consistent with it.", "Coordinates of k are in the reciprocal axes of the conventional cell."], "values": {"band_gap_eV": 4.59, "gap_type": "indirect", "valence_top_at": "zone-boundary point k = (0.5, 0.5, 0)", "conduction_bottom_at": "Γ", "least_direct_gap_eV": 4.72, "least_direct_gap_at": "Γ", "band_gap_with_spin_orbit_eV": 4.57, "least_direct_gap_with_spin_orbit_eV": 4.7}, "structure": {"cell": {"a": 3.902, "b": 26.639, "c": 5.546}, "sites": [["Ca", "4a", 0, 0.0557, 0], ["Ca", "4a", 0, 0.2164, 0.4353], ["Ta", "4a", 0, 0.34, 0.4627], ["Ta", "4a", 0, 0.4458, 0.9771], ["O", "4a", 0, 0.0443, 0.4724], ["O", "4a", 0, 0.148, 0.9757], ["O", "4a", 0, 0.2864, 0.6836], ["O", "4a", 0, 0.2981, 0.194], ["O", "4a", 0, 0.3906, 0.766], ["O", "4a", 0, 0.4104, 0.2812], ["O", "4a", 0, 0.488, 0.6679]], "relaxed_in": "r²SCAN", "starting_structure": "a guess, made by putting other elements into another crystal's structure, and relaxing or resizing it with learned potentials"}, "ground_state": {"method": "r²SCAN", "program": "dft", "energy_above_hull_meV_per_atom": 20, "band_gap_eV": 3.58, "band_gap_with_spin_orbit_eV": 3.56, "magnetic_order": "none"}, "notes_on_the_results": {"notes": ["The remaining notes are on the crystal's structure and ground state.", "The crystal lies 20 meV per atom above another structure of this formula, one built by analogy with a form of Ca₂Nb₂O₇, in space group P2_1."], "on_the_method": {"known_error": "In our tests on 35 oxides of early transition metals to which it gave over 4 eV, HSE06's gap was always wider than the measured one, mostly an edge of absorption, by 1.0 eV on average."}}, "run_times": {"this_property": ["HSE06 single point with band energies, 2 runs (22 atoms): 25 s (15 k-points, bands at 1 k-point) and 51 s (36 k-points, bands at 4 k-points) on 16 vCPUs (AMD EPYC).", "HSE06+SOC single point with band energies (22 atoms, 15 k-points, bands at 1 k-point): 1.9 min on 32 vCPUs (AMD EPYC).", "Together these used 80 vCPU-minutes."]}}